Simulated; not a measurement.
{"material": "P6/mmm MgB₂(10-11) on Fd-3m Si(110)", "family": "metals on semiconductors and insulators", "design": {"substrate": "Si", "film": "MgB2", "fit": 1}, "method": "One abrupt interface between two stoichiometric slabs in vacuum, at 0 K, with the film strained to the substrate. Indices are on the axes of each space group's standard setting. Each crystal was relaxed beforehand in r²SCAN+rVV10 in VASP. The learned potential PET-MAD ranked its faces and endings, and with D3 chose the arrangement, and but for magnetic metals and some other magnets set the film's thinning and inner displacements and each slab's far face, which DFT holds as they are. r²SCAN+rVV10 in our DFT code (PAW, 480 eV, dipole correction) relaxed up to 6 Å on each side of the interface, and the same atoms of each slab alone, for up to three pairs of endings. The values are those of the pair with the highest work of separation less the cost of its two cuts, which is the potential's less what the bare slabs gain in DFT. Band edges are those of the unstrained bulk crystals in HSE06, plus any spin–orbit shift from r²SCAN in VASP, lined up by the atoms' potentials in each slab's middle, and followed to the interface along any field there.", "check_against_measurements": {"summary": "The barriers were compared with published measurements on 249 pairs, whatever face was measured and with a pair's two barriers related by its measured gap, and were 0.45 eV off for electrons and 0.53 for holes (root mean square), with the largest misses on wide gaps. Their differences between two substrates under one metal beat predicting none, though for electrons only narrowly without the gaps of over 5 eV, but those between two metals on one substrate didn't: they were 0.44 eV off against 0.38, though 70% of those measured at 0.2 eV or more had the right sign. The works were compared with those of 62 pairs, mostly from liquid drops on ceramics or glass and then raised by 28% (the median by which the solid metals' calculated surface energies exceed their liquids' measured surface tensions), and were 0.76 J/m² too high on average, most of all on nitrides, SiC and diamond, and their differences were worse than predicting none (1.04 against 0.54 J/m²). The dipole is unchecked. Where two metals' barriers were calculated to differ by 0.65 eV or more, the measured difference was typically a third of that, so a ranking of metals is the calculation's, and may not hold in real contacts. The 25 electron barriers that were calculated at 0.6 eV or less, with 1.5 eV or more for holes, were 0.5 eV too low on average. About a fifth of the library was added after this comparison: most of its magnets, ordered alloys and semimetals, every crystal of over 24 atoms, and those with Pr, Nd or a noble gas. Eleven electron barriers with those metals, seven of them Cr's, were then 0.77 eV off, or 0.43 without Cr on BN, which was 2.2 eV too low. Three more were stopped unfinished.", "properties": {"electron barrier": {"bar": "missed, with an error in a change of substrate of 0.63 eV, against a bar of 0.40 and 1.31 for predicting no change", "least_change_taken_as_resolved": "0.65 eV"}, "hole barrier": {"bar": "missed, with an error in a change of substrate of 0.80 eV, against a bar of 0.40 and 1.71 for predicting no change", "least_change_taken_as_resolved": "0.8 eV"}}, "failed": {"a barrier's change between two metals on one substrate": "an error of 0.44 eV, against a bar of 0.40 and 0.38 for predicting no change", "work of separation": "an error in a change of 1.04 J/m², against a bar of 0.45 and 0.54 for predicting no change"}}, "known_limit": "Against measurements of liquid metals on crystals with a gap, this method's works of separation did worse than predicting no change. They are those of ideal, clean faces, and can be many times the measured ones, above all on diamond, SiC and nitrides. Our DFT code often warns that a k-mesh, which is shifted off Γ, lacks the crystal's symmetry. For 107 bulk crystals with that warning, the HSE06 gaps were within 0.1 eV of VASP's. Its effect on the slabs is untested.", "warnings": ["Nothing tests how far the two crystals would react in time, or whether this interface could be grown. Other faces, endings or oxygen contents can give very different values."], "caution": "Some of these results are doubtful; see the notes after them.", "substrate": {"formula": "Si", "space_group": "Fd-3m", "lattice_lengths_A": [5.431, 5.431, 5.431], "face": "(110)", "cells_in_the_ending": 1, "outer_planes_before_relaxing": "Si₂, Si₂ at 1.9 Å", "hse06_gap_eV": 1.12, "r2scan_rvv10_gap_without_spin_orbit_coupling_eV": 0.72, "spin_orbit_coupling_included": false, "bare_ionisation_energy_eV": 5.53, "bare_electron_affinity_eV": 4.42}, "film": {"formula": "MgB2", "space_group": "P6/mmm", "lattice_lengths_A": [3.068, 3.068, 3.491], "face": "(10-11)", "cells_in_the_ending": 1, "outer_planes_before_relaxing": "B, Mg at 0.4 Å, B at 0.7 Å, B at 2.1 Å", "on_the_relaxed_bare_face": "each element's outermost atom lies at a depth of 0.0 Å for B and 0.2 Å for Mg", "note": "The lattice lengths are the unstrained crystal's, and the bare levels the strained film's.", "bare_work_function_eV": 3.62}, "fit": "6 cells of MgB₂(10-11) on 4 of Si(110), with [2-1-1-3] along [1-1-1], in 83.4 Å² and 212 atoms; the film is strained by +2.2% and +1.1% in the plane and −0.7% along its normal", "values": {"electron_barrier_eV": 0.43, "hole_barrier_eV": 0.69, "work_of_separation_J_per_m2": 2.31, "shortest_distance_across_A": 2.03, "interface_dipole_eV": -1.22}, "standard_errors": {}, "definitions": {"electron_barrier_eV": "The substrate's conduction edge less the Fermi level.", "hole_barrier_eV": "The Fermi level less the substrate's valence edge.", "work_of_separation_J_per_m2": "The energy to part the interface into two relaxed slabs, with the film still strained.", "shortest_distance_across_A": "The shortest distance between an atom of the substrate and one of the film.", "interface_dipole_eV": "How far joining raises the film's levels against the substrate's, from where a common vacuum level puts them."}, "search": ["the learned potential PET-MAD, with D3's dispersion, relaxed 32 placings, and has a work of separation of 2.56 J/m² for this one", "Si ends, before relaxing and in one cell of its face, in Si₂, Si₂ at 1.9 Å", "MgB₂ ends, before relaxing and in one cell of its face, in B, Mg at 0.4 Å, B at 0.7 Å, B at 2.1 Å", "the far face of Si, away from the interface, is capped with hydrogen, which the count of atoms includes"], "other_endings": [], "bonding": "shortest distance across 2.03 Å (B–Si, the film's atom first); contacts within 1.17 times their covalent radii and 0.7 Å of both atoms' shortest: B–Si 13.2 per nm² at 2.03–2.27 Å, Mg–Si 6.0 per nm² at 2.59–2.77 Å", "structure": {"cell_A": [[7.681, 5.431, 0.0], [-7.681, 5.431, 0.0], [0.0, 0.0, 48.0]], "symbols": "Si Si Si Si Si Si Si Si Si Si Si Si Si Si Si Si Si Si Si Si Si Si Si Si H H Si Si Si Si Si Si Si Si Si Si Si Si Si Si Si Si Si Si Si Si Si Si Si Si H H Si Si Si Si Si Si Si Si Si Si Si Si Si Si Si Si Si Si Si Si Si Si Si Si H H Si Si Si Si Si Si Si Si Si Si Si Si Si Si Si Si Si Si Si Si Si Si Si Si H H B Mg B B Mg B B Mg B B Mg B B Mg B B Mg B B Mg B B Mg B B Mg B B Mg B B Mg B B Mg B B Mg B B Mg B B Mg B B Mg B B Mg B B Mg B B Mg B B Mg B B Mg B B Mg B B Mg B B Mg B B Mg B B Mg B B Mg B B Mg B B Mg B B Mg B B Mg B B Mg B B Mg B B Mg B B Mg B B Mg B", "substrate_atoms": 104, "positions_from_the_learned_potential_A": [[-3.83, 6.79, 7.79], [-1.91, 5.45, 7.78], [-1.91, 9.51, 9.68], [3.85, 2.72, 9.69], [-3.84, 6.79, 11.6], [-1.92, 5.44, 11.6], [-1.92, 9.5, 13.51], [-3.84, 8.15, 13.51], [-3.84, 6.79, 15.43], [-1.92, 5.43, 15.43], [5.76, 4.07, 17.35], [3.84, 2.72, 17.35], [-3.84, 6.79, 19.27], [-1.92, 5.43, 19.27], [-1.92, 9.5, 21.19], [-3.84, 8.15, 21.19], [-3.84, 6.79, 23.11], [-1.92, 5.43, 23.11], [-1.95, 9.45, 24.96], [3.79, 2.71, 25.02], [-3.81, 6.67, 26.85], [-1.89, 5.39, 26.91], [5.31, 4.45, 28.68], [-3.83, 7.96, 28.74], [-3.83, 7.65, 6.57], [-1.91, 4.58, 6.57], [0.01, 1.35, 7.79], [-5.75, 5.45, 7.78], [1.93, 4.08, 9.68], [0.01, 2.72, 9.69], [0.0, 1.36, 11.6], [-5.76, 5.44, 11.6], [1.92, 4.07, 13.51], [-0.0, 2.72, 13.51], [-0.0, 1.36, 15.43], [-5.76, 5.43, 15.43], [1.92, 4.07, 17.35], [-0.0, 2.72, 17.35], [0.0, 1.36, 19.27], [-5.76, 5.43, 19.27], [1.92, 4.07, 21.19], [0.0, 2.72, 21.19], [0.0, 1.36, 23.11], [-5.76, 5.43, 23.11], [1.9, 4.13, 25.08], [0.05, 2.68, 25.06], [0.07, 1.21, 26.93], [-5.7, 5.28, 27.08], [2.02, 3.91, 28.63], [0.12, 2.66, 28.72], [0.01, 2.22, 6.57], [-5.75, 4.58, 6.57], [0.01, 6.79, 7.79], [1.93, 5.45, 7.78], [-5.75, 4.08, 9.68], [0.01, 8.15, 9.69], [0.0, 6.79, 11.6], [1.92, 5.44, 11.6], [1.92, 9.5, 13.51], [-0.0, 8.15, 13.51], [0.0, 6.79, 15.43], [1.92, 5.43, 15.43], [-5.76, 4.07, 17.35], [-0.0, 8.15, 17.35], [0.0, 6.79, 19.27], [1.92, 5.43, 19.27], [1.92, 9.5, 21.19], [0.0, 8.15, 21.19], [0.0, 6.79, 23.11], [1.92, 5.43, 23.11], [1.9, 9.5, 25.05], [-0.01, 8.13, 25.05], [-0.09, 6.89, 27.07], [1.88, 5.57, 27.0], [1.79, 9.27, 29.04], [-0.44, 8.55, 28.75], [0.01, 7.65, 6.57], [1.93, 4.58, 6.57], [3.85, 6.79, 7.79], [5.77, 5.45, 7.78], [-1.91, 4.08, 9.68], [-3.83, 2.72, 9.69], [3.84, 6.79, 11.6], [5.76, 5.44, 11.6], [-1.92, 4.07, 13.51], [3.84, 8.15, 13.51], [3.84, 6.79, 15.43], [5.76, 5.43, 15.43], [-1.92, 4.07, 17.35], [-3.84, 2.72, 17.35], [3.84, 6.79, 19.27], [5.76, 5.43, 19.27], [-1.92, 4.07, 21.19], [-3.84, 2.72, 21.19], [3.84, 6.79, 23.11], [5.76, 5.43, 23.11], [-1.87, 4.04, 25.01], [-3.85, 2.78, 25.0], [3.82, 6.87, 26.9], [5.69, 5.52, 26.72], [-1.74, 4.1, 28.85], [4.16, 7.92, 28.98], [3.85, 7.65, 6.57], [5.77, 4.58, 6.57], [2.32, 7.38, 41.43], [-5.47, 4.51, 41.3], [0.8, 7.94, 41.12], [0.17, 7.05, 39.54], [2.61, 7.78, 39.09], [-5.22, 4.86, 38.86], [1.84, 9.41, 37.43], [0.39, 7.37, 37.07], [2.8, 8.06, 36.74], [2.18, 7.17, 35.34], [-5.65, 4.23, 35.01], [0.59, 7.64, 34.65], [-3.87, 4.0, 33.25], [2.38, 7.44, 32.93], [-5.43, 4.52, 32.58], [1.69, 9.09, 31.18], [-3.67, 4.46, 30.91], [2.63, 7.83, 30.4], [-0.24, 9.19, 41.43], [-0.35, 0.89, 41.3], [5.92, 4.32, 41.12], [-2.39, 8.86, 39.54], [0.05, 9.6, 39.09], [-0.1, 1.24, 38.86], [6.96, 5.79, 37.43], [-2.17, 9.18, 37.07], [0.24, 9.87, 36.74], [-0.38, 8.98, 35.34], [-0.54, 0.61, 35.01], [-1.98, 9.45, 34.66], [-6.42, 5.85, 33.25], [-0.17, 9.24, 32.97], [-0.32, 0.84, 32.55], [6.77, 5.38, 31.12], [-6.24, 6.18, 30.77], [0.14, 9.5, 30.54], [-1.52, 4.67, 41.43], [-1.63, 7.22, 41.3], [-3.04, 5.22, 41.12], [-3.67, 4.34, 39.54], [-1.24, 5.07, 39.09], [-1.38, 7.57, 38.86], [-2.0, 6.69, 37.43], [-3.45, 4.66, 37.07], [-1.04, 5.34, 36.74], [-1.66, 4.46, 35.34], [-1.83, 6.95, 35.02], [-3.25, 4.9, 34.65], [-0.05, 6.77, 33.28], [-1.5, 4.72, 32.95], [-1.65, 7.21, 32.62], [-2.29, 6.37, 31.17], [0.13, 6.96, 30.87], [-1.3, 5.07, 30.58], [4.88, 5.57, 41.43], [-2.91, 2.7, 41.3], [3.36, 6.13, 41.12], [2.73, 5.24, 39.54], [5.17, 5.97, 39.09], [-2.66, 3.05, 38.86], [4.4, 7.6, 37.43], [2.95, 5.56, 37.07], [5.36, 6.25, 36.74], [4.74, 5.36, 35.34], [-3.1, 2.41, 35.0], [3.15, 5.84, 34.65], [-1.34, 2.18, 33.26], [4.93, 5.61, 32.91], [-2.91, 2.65, 32.52], [4.2, 7.16, 30.96], [-1.15, 2.41, 30.96], [5.24, 5.77, 30.38], [-4.08, 6.48, 41.43], [3.49, 3.6, 41.3], [2.08, 1.6, 41.12], [-6.23, 6.15, 39.54], [-3.8, 6.88, 39.09], [3.74, 3.95, 38.86], [3.12, 3.07, 37.43], [-6.01, 6.47, 37.07], [-3.6, 7.15, 36.74], [-4.22, 6.27, 35.34], [3.29, 3.34, 35.02], [-5.81, 6.73, 34.65], [-2.63, 8.55, 33.32], [-4.04, 6.56, 32.95], [3.44, 3.61, 32.6], [2.81, 2.72, 31.22], [-2.37, 8.77, 31.04], [-3.82, 6.98, 30.52], [1.04, 2.86, 41.43], [0.93, 5.41, 41.3], [-0.48, 3.41, 41.12], [-1.11, 2.53, 39.54], [1.33, 3.26, 39.09], [1.18, 5.76, 38.86], [0.56, 4.88, 37.43], [-0.89, 2.85, 37.07], [1.52, 3.53, 36.74], [0.9, 2.65, 35.34], [0.73, 5.15, 35.02], [-0.71, 3.09, 34.65], [2.5, 4.96, 33.27], [1.06, 2.93, 32.96], [0.91, 5.43, 32.59], [0.22, 4.57, 31.22], [2.69, 5.25, 30.89], [1.25, 3.34, 30.51]], "relaxed_positions_A": [[-3.83, 6.79, 7.79], [-1.91, 5.45, 7.78], [-1.91, 9.51, 9.68], [3.85, 2.72, 9.69], [-3.84, 6.79, 11.6], [-1.92, 5.44, 11.6], [-1.92, 9.5, 13.51], [-3.84, 8.15, 13.51], [-3.84, 6.79, 15.43], [-1.92, 5.43, 15.43], [5.76, 4.07, 17.35], [3.84, 2.72, 17.35], [-3.84, 6.79, 19.27], [-1.92, 5.43, 19.27], [-1.92, 9.5, 21.19], [-3.84, 8.15, 21.19], [-3.84, 6.79, 23.11], [-1.92, 5.43, 23.11], [-1.94, 9.45, 24.97], [3.79, 2.71, 25.02], [-3.82, 6.66, 26.84], [-1.89, 5.38, 26.91], [5.27, 4.45, 28.71], [-3.84, 7.92, 28.75], [-3.83, 7.65, 6.57], [-1.91, 4.58, 6.57], [0.01, 1.35, 7.79], [-5.75, 5.45, 7.78], [1.93, 4.08, 9.68], [0.01, 2.72, 9.69], [0.0, 1.36, 11.6], [-5.76, 5.44, 11.6], [1.92, 4.07, 13.51], [0.0, 2.72, 13.51], [0.0, 1.36, 15.43], [-5.76, 5.43, 15.43], [1.92, 4.07, 17.35], [0.0, 2.72, 17.35], [0.0, 1.36, 19.27], [-5.76, 5.43, 19.27], [1.92, 4.07, 21.19], [0.0, 2.72, 21.19], [0.0, 1.36, 23.11], [-5.76, 5.43, 23.11], [1.89, 4.13, 25.09], [0.05, 2.67, 25.06], [0.05, 1.21, 26.94], [-5.71, 5.26, 27.07], [2.01, 3.89, 28.63], [0.12, 2.66, 28.74], [0.01, 2.22, 6.57], [-5.75, 4.58, 6.57], [0.01, 6.79, 7.79], [1.93, 5.45, 7.78], [-5.75, 4.08, 9.68], [0.01, 8.15, 9.69], [0.0, 6.79, 11.6], [1.92, 5.44, 11.6], [1.92, 9.5, 13.51], [0.0, 8.15, 13.51], [0.0, 6.79, 15.43], [1.92, 5.43, 15.43], [-5.76, 4.07, 17.35], [0.0, 8.15, 17.35], [0.0, 6.79, 19.27], [1.92, 5.43, 19.27], [1.92, 9.5, 21.19], [0.0, 8.15, 21.19], [0.0, 6.79, 23.11], [1.92, 5.43, 23.11], [1.89, 9.5, 25.04], [-0.01, 8.12, 25.05], [-0.1, 6.89, 27.07], [1.88, 5.57, 27.02], [1.82, 9.24, 29.07], [-0.44, 8.59, 28.76], [0.01, 7.65, 6.57], [1.93, 4.58, 6.57], [3.85, 6.79, 7.79], [5.77, 5.45, 7.78], [-1.91, 4.08, 9.68], [-3.83, 2.72, 9.69], [3.84, 6.79, 11.6], [5.76, 5.44, 11.6], [-1.92, 4.07, 13.51], [3.84, 8.15, 13.51], [3.84, 6.79, 15.43], [5.76, 5.43, 15.43], [-1.92, 4.07, 17.35], [-3.84, 2.72, 17.35], [3.84, 6.79, 19.27], [5.76, 5.43, 19.27], [-1.92, 4.07, 21.19], [-3.84, 2.72, 21.19], [3.84, 6.79, 23.11], [5.76, 5.43, 23.11], [-1.87, 4.03, 25.01], [-3.86, 2.78, 24.99], [3.82, 6.88, 26.9], [5.68, 5.51, 26.74], [-1.74, 4.13, 28.87], [4.14, 7.94, 28.98], [3.85, 7.65, 6.57], [5.77, 4.58, 6.57], [2.34, 7.4, 41.52], [-5.46, 4.52, 41.38], [0.81, 7.95, 41.2], [0.18, 7.07, 39.62], [2.62, 7.8, 39.18], [-5.21, 4.87, 38.94], [1.85, 9.42, 37.52], [0.41, 7.39, 37.16], [2.82, 8.07, 36.83], [2.19, 7.19, 35.43], [-5.63, 4.26, 35.06], [0.61, 7.68, 34.73], [-3.85, 4.03, 33.29], [2.39, 7.46, 32.99], [-5.4, 4.55, 32.62], [1.72, 9.14, 31.18], [-3.66, 4.46, 30.93], [2.61, 7.81, 30.4], [-0.22, 9.21, 41.52], [-0.34, 0.9, 41.38], [5.93, 4.33, 41.2], [-2.38, 8.88, 39.62], [0.06, 9.61, 39.18], [-0.09, 1.25, 38.94], [6.97, 5.8, 37.52], [-2.15, 9.2, 37.16], [0.26, 9.88, 36.83], [-0.37, 9.0, 35.43], [-0.52, 0.64, 35.07], [-1.95, 9.48, 34.73], [-6.41, 5.86, 33.3], [-0.16, 9.26, 33.02], [-0.29, 0.87, 32.59], [6.78, 5.39, 31.15], [-6.23, 6.2, 30.8], [0.15, 9.52, 30.57], [-1.5, 4.68, 41.52], [-1.62, 7.24, 41.38], [-3.03, 5.24, 41.2], [-3.66, 4.35, 39.62], [-1.22, 5.08, 39.18], [-1.37, 7.59, 38.94], [-1.99, 6.71, 37.52], [-3.43, 4.67, 37.16], [-1.02, 5.36, 36.83], [-1.65, 4.47, 35.43], [-1.81, 6.97, 35.09], [-3.24, 4.92, 34.73], [-0.03, 6.8, 33.3], [-1.48, 4.74, 33.02], [-1.63, 7.24, 32.67], [-2.28, 6.38, 31.22], [0.15, 6.96, 30.85], [-1.3, 5.08, 30.62], [4.9, 5.59, 41.52], [-2.9, 2.71, 41.38], [3.37, 6.14, 41.2], [2.74, 5.26, 39.62], [5.18, 5.99, 39.18], [-2.65, 3.06, 38.94], [4.41, 7.61, 37.52], [2.97, 5.58, 37.16], [5.38, 6.26, 36.83], [4.75, 5.38, 35.43], [-3.08, 2.44, 35.06], [3.17, 5.86, 34.72], [-1.31, 2.2, 33.3], [4.94, 5.62, 32.97], [-2.88, 2.69, 32.56], [4.21, 7.18, 30.97], [-1.14, 2.42, 30.98], [5.24, 5.75, 30.41], [-4.06, 6.49, 41.52], [3.5, 3.62, 41.38], [2.09, 1.62, 41.2], [-6.22, 6.16, 39.62], [-3.78, 6.89, 39.18], [3.75, 3.97, 38.94], [3.13, 3.09, 37.52], [-5.99, 6.48, 37.16], [-3.58, 7.17, 36.83], [-4.21, 6.28, 35.43], [3.31, 3.36, 35.09], [-5.8, 6.74, 34.74], [-2.6, 8.59, 33.35], [-4.03, 6.57, 33.01], [3.48, 3.64, 32.65], [2.81, 2.73, 31.26], [-2.36, 8.77, 31.05], [-3.81, 7.0, 30.56], [1.06, 2.87, 41.52], [0.94, 5.43, 41.38], [-0.47, 3.43, 41.2], [-1.1, 2.54, 39.62], [1.34, 3.27, 39.18], [1.19, 5.78, 38.94], [0.57, 4.9, 37.52], [-0.87, 2.86, 37.16], [1.54, 3.55, 36.83], [0.91, 2.66, 35.43], [0.75, 5.16, 35.08], [-0.69, 3.12, 34.73], [2.52, 5.0, 33.31], [1.08, 2.95, 33.02], [0.94, 5.46, 32.62], [0.23, 4.58, 31.25], [2.7, 5.27, 30.89], [1.24, 3.35, 30.54]], "largest_force_eV_per_A": 0.059}, "notes_on_the_results": {"warnings": ["Alone, the slab of Si has states deep in its gap, as a face that isn't fully reconstructed does. Its bare levels, the dipole and the work may therefore be far from a real surface's, and so may the line-up where the crystals hardly bond."]}, "run_times": ["structure search with the learned potential PET-MAD and D3 (212 atoms): 462 s on 16 vCPUs (AMD EPYC).", "r²SCAN+rVV10 potentials and edges of a bulk crystal in our DFT code (2 atoms): 5 s on 16 vCPUs (Intel Xeon).", "HSE06 band edges of a bulk crystal in our DFT code (2 atoms): 6 s on 16 vCPUs (Intel Xeon).", "r²SCAN+rVV10 relaxation of a slab in our DFT code, 3 runs (104 to 212 atoms): 97 to 306 s each on 16 vCPUs (Intel Xeon).", "r²SCAN+rVV10 single point of a slab in our DFT code, 3 runs (104 to 212 atoms): 79 to 408 s each on 16 vCPUs (Intel Xeon)."]}